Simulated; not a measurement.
{"formula": "Mg3HfPt12", "space_group": "P4/mmm", "property": "plasma frequency and Fermi velocity", "method": {"name": "r²SCAN", "program": "The DFT code and BoltzTraP2 26.3.1", "known_error": "In our tests on 28 metals, its plasma frequencies missed the measured ones by 13% in the median and were mostly too high, most of all in the magnets Fe and FeSn, at 1.7 and 2.6 times the measured."}, "notes": ["BoltzTraP2 interpolated the bands from 1356 irreducible k-points. The sums over the Fermi surface are at 300 K, without spin–orbit coupling. The plasma frequency is Drude's, unscreened. All electrons are taken to have one mean free path λ, which isn't calculated. Correlations that make electrons heavier are left out."], "values": {"plasma_frequency_eV": 4.65, "rms_fermi_velocity_1e5_m_per_s": 4.09, "resistivity_times_mean_free_path_1e-16_ohm_m2": 10.3, "lowest_plasma_frequency_eV": 3.83, "highest_plasma_frequency_eV": 5.01, "resistivity_times_mean_free_path_along_best_axis_1e-16_ohm_m2": 8.78, "resistivity_times_mean_free_path_along_worst_axis_1e-16_ohm_m2": 15.6}, "structure": {"cell": {"a": 3.953, "c": 15.754}, "sites": [["Mg", "1a", 0, 0, 0], ["Mg", "2g", 0, 0, 0.2465], ["Hf", "1b", 0, 0, 0.5], ["Pt", "1c", 0.5, 0.5, 0], ["Pt", "1d", 0.5, 0.5, 0.5], ["Pt", "2h", 0.5, 0.5, 0.2482], ["Pt", "4i", 0, 0.5, 0.1238], ["Pt", "4i", 0, 0.5, 0.3731]], "relaxed_in": "r²SCAN", "starting_structure": "a guess, made by putting other elements into another crystal's structure, and relaxing or resizing it with learned potentials"}, "ground_state": {"method": "r²SCAN", "program": "dft", "energy_above_hull_meV_per_atom": 5, "magnetic_order": "none"}, "notes_on_the_results": {"notes": ["The plasma frequency is 5.01 eV in the ab plane and 3.83 along c, with a root mean square of 4.65. On their own k-mesh, these sums have 0.76 states per eV and atom at the Fermi level.", "The resistivity times λ is 8.78 × 10⁻¹⁶ Ω m² in the ab plane and 15.6 along c, with a harmonic mean of 10.3."]}, "run_times": {"this_property": ["r²SCAN single point with band energies, 10 runs (16 atoms, 196 k-points): from 15 s (bands at 44 k-points) to 46 s (bands at 320 k-points) on 16 vCPUs (AMD EPYC), summing to 5.2 min.", "BoltzTraP2, band interpolation and Boltzmann transport, 5 runs (16 atoms, 14 bands): from 4 s (44 irreducible k-points) to 17 s (1,356 irreducible k-points) on 4 vCPUs (Intel Xeon), summing to 39 s.", "Together these used 86 vCPU-minutes."]}}